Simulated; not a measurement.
{"formula": "Zr12AuAl3", "space_group": "P4/mmm", "property": "orbital make-up of the electronic states", "method": {"name": "r²SCAN, with Löwdin's projections of the states", "program": "our DFT code", "known_error": "In our tests on 61 crystals, our DFT code and VASP agreed within 0.05 eV on a centre and 1 point on a share nine times in ten, but another choice of orbitals often changes a share by 10 to 60% of itself, and typically moves a centre by 0.1 eV, or by 0.3 for an early metal's d and 0.7 for a metal's p."}, "notes": ["Our DFT code projects the states on free atoms' orbitals, made orthogonal by Löwdin's method, and our own script averages over energy, so counts and shares are approximate.", "A shell's centre is the mean energy of the middle 80% of its filled states, over all its element's atoms, and its marks are the means around their 10% and 90% points. Its count includes its share of the bonds, so a formally empty shell has one too.", "Energies are from the Fermi level, and states are counted down to −12 eV, or −17 for Zr 4d and Al 3p. A shell may have gaps between its marks, so its centre is a mean and needn't be a level. Weight in a distant band can pull a mark far out, and the centre too.", "Densities of states are of both spins, and are converged to about 5%, except beside narrow peaks and in dips. Those at the Fermi level are averaged over about 0.1 eV, so beside a steep edge they take in its tail.", "The rest of the states lies in shells that aren't named, such as most elements' outer s, or in no orbital, as between the atoms. Most metals' empty p shells aren't projected on, so their neighbours' counts and shares take in part of that weight.", "These states are calculated without spin–orbit coupling, which would split Au 5d."], "values": {"filled_shells": {"Zr 4d": {"electrons_per_atom": 3.1, "centre_eV": -1.48, "lower_mark_eV": -3.7, "upper_mark_eV": -0.3}, "Au 5d": {"electrons_per_atom": 9.5, "centre_eV": -4.86, "lower_mark_eV": -5.1, "upper_mark_eV": -3.9}, "Al 3p": {"electrons_per_atom": 2.4, "centre_eV": -2.21, "lower_mark_eV": -3.7, "upper_mark_eV": -0.8}}, "states_at_the_fermi_level_per_eV_per_atom": 0.83, "mean_states_per_eV_per_atom_in_ranges_from_the_fermi_level": {"−1.5 to 0 eV": 1.01, "−0.3 to 0 eV": 0.88, "0 to 0.3 eV": 0.72, "0 to 1.5 eV": 0.91}, "shares_at_the_fermi_level_percent": {"Zr 4d": 84, "Al 3p": 4, "Au 5d": 1, "the rest": 11}, "states_at_the_fermi_level_per_eV_per_atom_of_its_element": {"Zr 4d": 0.93, "Au 5d": 0.13, "Al 3p": 0.18}}, "structure": {"cell": {"a": 4.365, "c": 17.575}, "sites": [["Zr", "1a", 0, 0, 0], ["Zr", "1b", 0, 0, 0.5], ["Zr", "2g", 0, 0, 0.2498], ["Zr", "4i", 0, 0.5, 0.1267], ["Zr", "4i", 0, 0.5, 0.3757], ["Au", "1c", 0.5, 0.5, 0], ["Al", "1d", 0.5, 0.5, 0.5], ["Al", "2h", 0.5, 0.5, 0.2491]], "relaxed_in": "r²SCAN", "starting_structure": "a guess, made by putting other elements into a known structure and scaling its cell"}, "ground_state": {"method": "r²SCAN", "program": "our DFT code", "energy_above_hull_meV_per_atom": 22, "magnetic_order": "none"}, "notes_on_the_results": {"notes": ["Within 1.5 eV of the Fermi level the density of states, per eV and atom and averaged over about 0.1 eV, is highest (1.62) at +0.70 eV. It stays above half of that from +0.38 to +1.03 eV. Within 1.5 eV of the Fermi level it is lowest (0.35) at the upper end of that range."]}, "run_times": {"this_property": ["Our DFT code, r²SCAN single point with density of states (16 atoms, 192 k-points, 900-point k-mesh for the density of states): 32 s on 16 vCPUs (AMD EPYC)."]}}